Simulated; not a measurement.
{"material": "amorphous Si₉₅Sc₅ oxynitride with 8% N", "family": "silicate, aluminate and oxynitride glasses", "design": {"Al": 0, "Mg": 0, "Sr": 0, "La": 0, "Y": 0, "Sc": 5, "Ta": 0, "Ti": 0, "nitrogen": 8}, "nominal_atomic_percent": {"Si": 32.77, "Sc": 1.73, "O": 60.27, "N": 5.24}, "method": "One small cell of this glass, which a learned potential quenched from the melt. r²SCAN in the DFT code relaxed the atoms without spin, in a cell whose volume the potential had set, and HSE06 was run on the result. A gap lies between a cell's highest filled and lowest empty levels at Γ, so tail and defect states count. The formation energy is from the elements' crystals and O₂ and N₂ molecules, with no correction. The quench is many orders of magnitude faster than any real melt's, and the glass has no hydrogen or pores, so a deposited film may be denser or lighter. This composition may crystallise, unmix or lose nitrogen when it is really melted.", "check_against_measurements": "None of these values has been checked against measurements.", "atoms_in_the_cell": {"N": 5, "O": 48, "Sc": 1, "Si": 27}, "shows_crystalline_order": false, "formation_energy_ev_per_atom": -2.714, "r2scan_gap_ev": 4.746, "hse06_gap_ev": 5.753, "relaxation": {"converged": true, "steps": 5, "energy_change_ev": -0.066, "largest_force_left_ev_per_angstrom": 0.062}, "structure_from_the_learned_potential": {"cubic_cell_side_angstrom": 10.551, "positions_angstrom": {"N": [[4.681, 1.979, 0.47], [10.396, 4.774, 0.956], [3.008, 2.933, 8.569], [7.274, 8.951, 6.765], [6.912, 0.233, 1.371]], "O": [[0.715, 10.068, 3.33], [10.214, 1.003, 5.422], [4.921, 0.716, 2.893], [8.915, 0.503, 3.08], [4.575, 9.219, 6.333], [0.825, 2.579, 10.322], [1.905, 6.354, 0.821], [2.621, 8.694, 9.61], [4.227, 7.286, 0.245], [3.748, 5.317, 4.776], [3.68, 4.527, 0.377], [10.074, 7.479, 0.277], [2.61, 3.207, 5.602], [6.495, 9.911, 4.346], [0.215, 9.303, 9.008], [10.517, 2.956, 2.528], [5.029, 3.341, 6.748], [4.691, 9.868, 0.141], [5.387, 7.528, 4.767], [2.789, 9.067, 1.826], [3.761, 3.155, 3.084], [8.25, 8.883, 9.305], [3.648, 1.092, 6.55], [2.073, 0.572, 9.265], [2.535, 1.052, 2.23], [7.909, 4.476, 4.986], [2.108, 9.586, 7.093], [6.518, 0.301, 9.109], [9.78, 7.576, 7.126], [0.484, 1.954, 7.738], [7.248, 4.749, 7.482], [4.822, 5.884, 7.492], [8.72, 2.715, 6.729], [6.887, 6.141, 3.076], [8.144, 7.051, 5.103], [0.446, 5.947, 9.001], [5.695, 8.523, 2.398], [8.827, 0.373, 7.7], [2.947, 9.991, 4.473], [9.593, 5.56, 3.401], [9.85, 5.043, 6.806], [4.285, 6.243, 2.453], [1.583, 4.696, 3.48], [1.66, 6.45, 6.705], [9.527, 10.009, 0.74], [5.501, 3.888, 9.201], [8.978, 2.023, 0.756], [9.462, 9.185, 4.992]], "Sc": [[3.595, 6.608, 6.174]], "Si": [[3.56, 8.766, 0.375], [9.965, 10.497, 4.198], [6.0, 8.919, 5.563], [5.528, 7.062, 3.149], [2.934, 4.065, 4.206], [6.054, 10.103, 2.756], [1.553, 2.066, 8.969], [0.157, 4.594, 2.7], [4.182, 3.301, 9.94], [3.255, 10.168, 6.069], [3.982, 1.824, 2.133], [8.733, 8.214, 6.057], [5.654, 4.531, 7.709], [8.453, 4.273, 6.516], [1.74, 9.666, 8.702], [3.516, 6.03, 0.99], [5.76, 0.527, 0.046], [3.542, 2.689, 6.865], [7.625, 9.944, 8.226], [10.281, 3.027, 0.88], [2.275, 10.163, 2.957], [0.217, 6.271, 7.396], [9.714, 1.478, 6.903], [0.445, 6.131, 0.076], [8.135, 5.805, 4.088], [9.662, 8.892, 10.125], [8.6, 0.577, 1.476]]}}, "structure_relaxed_by_dft": {"cubic_cell_side_angstrom": 10.551, "positions_angstrom": {"N": [[4.677, 1.986, 0.472], [10.422, 4.777, 0.965], [3.009, 2.945, 8.572], [7.27, 8.946, 6.756], [6.919, 0.222, 1.364]], "O": [[0.707, 10.07, 3.325], [10.215, 1.014, 5.411], [4.898, 0.679, 2.872], [8.912, 0.497, 3.077], [4.59, 9.248, 6.336], [0.82, 2.585, 10.323], [1.918, 6.369, 0.82], [2.615, 8.698, 9.63], [4.24, 7.289, 0.246], [3.757, 5.301, 4.795], [3.681, 4.535, 0.368], [10.089, 7.5, 0.273], [2.602, 3.199, 5.601], [6.482, 9.909, 4.338], [0.217, 9.319, 8.999], [10.525, 2.947, 2.519], [5.019, 3.343, 6.747], [4.686, 9.88, 0.157], [5.391, 7.525, 4.766], [2.796, 9.064, 1.842], [3.756, 3.142, 3.084], [8.252, 8.9, 9.307], [3.635, 1.102, 6.556], [2.076, 0.586, 9.271], [2.528, 1.055, 2.227], [7.906, 4.473, 4.984], [2.128, 9.578, 7.101], [6.512, 0.313, 9.111], [9.786, 7.581, 7.125], [0.472, 1.949, 7.742], [7.236, 4.755, 7.475], [4.795, 5.864, 7.505], [8.701, 2.714, 6.722], [6.897, 6.134, 3.075], [8.161, 7.041, 5.102], [0.452, 5.945, 9.006], [5.694, 8.513, 2.397], [8.82, 0.369, 7.686], [2.943, 10.001, 4.479], [9.597, 5.536, 3.399], [9.841, 5.044, 6.808], [4.296, 6.228, 2.446], [1.586, 4.683, 3.485], [1.652, 6.454, 6.721], [9.54, 10.027, 0.725], [5.515, 3.882, 9.202], [8.975, 2.029, 0.751], [9.458, 9.191, 4.999]], "Sc": [[3.575, 6.577, 6.198]], "Si": [[3.564, 8.76, 0.39], [9.961, 10.498, 4.2], [5.998, 8.916, 5.551], [5.538, 7.05, 3.144], [2.933, 4.056, 4.216], [6.051, 10.089, 2.749], [1.545, 2.076, 8.967], [0.163, 4.577, 2.702], [4.193, 3.314, 9.932], [3.261, 10.178, 6.074], [3.979, 1.817, 2.132], [8.741, 8.205, 6.058], [5.651, 4.522, 7.705], [8.443, 4.279, 6.512], [1.751, 9.675, 8.704], [3.523, 6.036, 0.98], [5.758, 0.527, 0.051], [3.536, 2.698, 6.865], [7.619, 9.944, 8.224], [10.276, 3.034, 0.881], [2.272, 10.171, 2.959], [0.213, 6.265, 7.403], [9.706, 1.484, 6.89], [0.448, 6.141, 0.075], [8.143, 5.791, 4.083], [9.668, 8.902, 10.116], [8.607, 0.585, 1.467]]}}, "run_times": ["a learned potential's quench at 7 K/ps in LAMMPS, 4 melts to a run, 4 runs (400 atoms): 3,552 to 3,651 s each on 4 vCPUs (AMD EPYC).", "a learned potential's quench of 6 small cells in LAMMPS (81 atoms): 199 s on 4 vCPUs (AMD EPYC).", "r²SCAN relaxation, 6 runs (79 to 81 atoms): 34 to 63 s each on 16 vCPUs (Intel Xeon).", "r²SCAN single point, 6 runs (79 to 81 atoms): 8 to 12 s each on 16 vCPUs (Intel Xeon).", "HSE06 single point, 6 runs (79 to 81 atoms): 26 to 40 s each on 16 vCPUs (Intel Xeon)."]}